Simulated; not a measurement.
{"reaction": "WOF4 + H2O → W(OH)2F4", "what": "Addition in the gas: the H–OH bond of H2O adds across W=O, with OH going to W.", "about": "One reaction of two uncharged molecules in the gas. The first is a precursor for atomic layer or chemical vapour deposition, a fragment of one or the product of its earlier exchanges, and the other a co-reactant, etchant, by-product or radical that it may meet. Such reactions run where doses overlap, and are only analogues of those on a surface. The reaction was listed by rule, so the same pair may react faster in another way, and its molecules may never have been made. Each is taken as a monomer, though some, such as BH3 and many of Al's, dimerise. Formulas show which atoms are joined, and no multiple bonds.", "method": {"program": "PySCF 2.15.1, in Gaussian basis sets with density fitting. Elements beyond Kr have scalar-relativistic core potentials, and lighter ones no relativity.", "search": "The learned potential OrbMol-v2 searched each molecule's shapes, conformers and spins. It sought the path from random guesses with the bonds half made, and by drawing the free molecules together, and followed each saddle down on both sides. Isomers of one complex are taken to interconvert freely.", "structures": "The lowest few forms of each molecule and the lowest path's saddles were relaxed in ωB97X-D3(BJ), in def2-TZVP with def2-SVP on C and H. So were that path's intermediates, and the reactants' complex and the deepest one where the potential binds them by over 34 kJ/mol, in one whole spin. That functional also gave the harmonic vibrations (by finite differences), the dipoles, the Mayer bond orders and the Hirshfeld charges, whose free atoms are spherical, spin-restricted Hartree–Fock ones. A structure that is marked as repeated is ωB97X-V's instead, as are its vibrations.", "energies": "Single points on those structures in def2-TZVPD, with no counterpoise correction. ωB97M-V is the main method, and each molecule has the spin that is lowest in it. Open shells are unrestricted, and so is a singlet saddle, pair's complex or molecule with a partly filled d shell, where ωB97X-D3(BJ) finds that lower. Those states were tested for stability only in that functional, from which the others start. The d⁰ molecules of Cr, Ru and Os were tested too, unless a doubt says otherwise, but are taken as open shells only where all four functionals prefer that by 8 kJ/mol or more, since exact exchange favours it. Other singlet molecules are restricted and untested. r²SCAN has no exact exchange, and usually puts barriers too low. Spin–orbit coupling is left out, but for the levels of free O, OH and halogen atoms, which are from separate first-order PBE0 runs in our DFT code.", "CCSD(T)": "On restricted Hartree–Fock orbitals with a frozen core, in def2-TZVPP, plus MP2's change on going to def2-QZVPP. It isn't extrapolated to a complete basis. Transition metals' outer s and p shells, and the d shells of Ga to Br and In to I, are correlated in these valence bases with no counterpoise correction, which overbinds their saddles and complexes (by up to 26 kJ/mol, or 39%, in a few tests in MP2).", "thermal_terms": "Ideal gases at 1 bar, of rigid rotors with unscaled harmonic vibrations, each in one conformer. The entropy of modes under about 100 cm⁻¹ is damped by Grimme's formula. All the methods share these terms.", "rates": "Transition-state theory from the free reactants over each saddle, with Eckart's tunnelling. That is in series with their meeting, as hard spheres 5 Å across, and with the products' parting, by detailed balance with such a meeting (or for a single product, with its falling apart at kT/h). They're forward rates, in the limit of high pressure, with any complex in a steady state. An error of 10 kJ/mol changes one eightfold at 300 °C. The shared entropies' error can be tenfold too, and isn't in the spread."}, "known_errors": ["Against measurements on small molecules, ωB97M-V missed three of our five marks. Its reaction enthalpies are off by 7 kJ/mol on average (8%) in 27 cases with no transition metal, which passed, and by 20 (24%) in 14 with one, which missed. Its 16 rates of abstraction are off threefold on average, which passed. Its 12 other rates are off twentyfold, and their changes between like cases by 106%, which missed. The worst are its only two of transition metals: Ti(NMe2)4 with NH3 is ten million times too slow, for no known reason, and Fe(CO)4 with H2, which changes spin, 20,000 times too fast. Its 20 activation energies are off by 7 kJ/mol (42%), which missed. In that order CCSD(T), which lacks that Ti case, is off by 6%, 16%, elevenfold, eightfold and 21%. Four more cases have no calculated rate. Nearly all the rates are of silanes and germanes, and none is of Mo, W, Ru, Rh or Ir, nor of an exchange between centres, a silylation, an addition to an oxo or a transfer of O.", "In 47 random cases with a rate, most of them small, a separate search from other random starts gave one over ten times higher in 1 (2%), by 300,000 times, and over ten times lower in 2.", "DFT refines only the potential's lowest saddle for a stage, unless that fails. "], "molecules": {"WOF4": {"spin": "singlet", "charges_e": ["W +1.01"], "dipole_D": 0.39, "symmetry_number": 4}, "H2O": {"spin": "singlet", "reacting_bonds": ["H–O 0.96 Å, order 1.00"], "dipole_D": 2.05, "symmetry_number": 2}, "W(OH)2F4": {"spin": "singlet", "reacting_bonds": ["W–O 1.84 Å, order 1.26", "H–O 0.96 Å, order 0.93"], "charges_e": ["W +0.93"], "dipole_D": 3.25, "symmetry_number": 1}}, "the_parted_bond_in_the_product": "H–O 3.64 Å, order 0.00", "reaction_enthalpy_at_298_K_kJ_mol": {"ωB97M-V": -21.3, "PW6B95-D3(BJ)": -21.5, "PBE0-D3(BJ)": -21.7, "r²SCAN-D4": -33.9, "CCSD(T)": 1.3, "range": "35.2 kJ/mol, 177% of their mean size", "signs": "too near zero to tell"}, "of_which_zero_point_kJ_mol": 5.2, "reaction_entropy_at_298_K_J_mol_K": -128.1, "ωB97M-V_reaction_free_energy_at_1_bar_kJ_mol": {"100 °C": 26.5, "200 °C": 39.0, "300 °C": 51.2, "400 °C": 63.1}, "paths": [{"whole_spin": "singlet", "tries": 192, "path": "The lowest found. A lower one may exist.", "stages": [{"repeated": "So it was repeated in ωB97X-V, which gave any structure and vibrations here. ", "saddle_between": "the reactants' complex and the product, by descents in DFT", "imaginary_mode_cm-1": "1469i", "enthalpy_over_the_free_reactants_at_298_K_kJ_mol": {"ωB97M-V": 66.7, "PW6B95-D3(BJ)": 66.0, "PBE0-D3(BJ)": 60.6, "r²SCAN-D4": 48.1, "CCSD(T)": 79.0, "range": "30.9 kJ/mol, 48% of their mean size", "signs": "agree"}, "of_which_zero_point_kJ_mol": -1.2, "entropy_at_298_K_J_mol_K": -143.2, "parting": ["H–O 1.24 Å, order 0.41"], "forming": ["W–O 2.06 Å, order 0.73", "H–O 1.21 Å, order 0.47"], "charge_on_the_first_reactants_atoms_e": -0.1, "structure_Å": "W 0.00 0.00 0.00; F 0.40 -0.99 1.49; F 0.08 -1.61 -0.92; F 0.36 1.49 1.03; F 1.57 0.42 -0.91; O -1.77 0.10 0.07; O -0.75 1.04 -1.61; H -0.41 1.16 -2.51; H -1.76 0.66 -1.01"}]}], "rates": {"°C": [100, 200, 300, 400], "log10_rate_constant_cm3_per_molecule_and_s": {"ωB97M-V": [-22.5, -20.6, -19.3, -18.4], "PW6B95-D3(BJ)": [-22.4, -20.6, -19.3, -18.3], "PBE0-D3(BJ)": [-21.7, -20.0, -18.8, -17.9], "r²SCAN-D4": [-19.9, -18.6, -17.6, -16.9], "CCSD(T)": [-24.2, -22.0, -20.5, -19.3], "range": [4.3, 3.4, 2.9, 2.4]}, "ωB97M-V_log10_chance_per_collision": [-13.2, -11.4, -10.2, -9.2], "ωB97M-V_limited_at_300_°C_by": "a saddle", "ωB97M-V_tunnelling_factor_at_the_highest_saddle": [5.4, 2.6, 1.9, 1.6]}, "doubts": ["A single product has to lose its energy in collisions, so at a reactor's low pressure the rate can be far lower, or the product may fall apart in another way."], "run_times": ["search over shapes, conformers and spins, with the learned potential OrbMol-v2, 3 runs (3 to 9 atoms): 13 to 41 s each on 4 vCPUs (AMD EPYC, Intel Xeon).", "ωB97X-D3(BJ) relaxations and vibrations, and single points in four functionals, in PySCF, 2 runs (6 to 9 atoms): 185 to 1,074 s each on 8 vCPUs (AMD EPYC, Intel Xeon).", "ωB97X-D3(BJ) relaxations and vibrations, and single points in four functionals, in PySCF (3 atoms): 18 s on 4 vCPUs (AMD EPYC).", "search for a reaction's path, with the learned potential OrbMol-v2, 2 runs (9 atoms): 173 to 256 s each on 16 vCPUs (AMD EPYC).", "ωB97X-D3(BJ) saddle search and vibrations, and single points in four functionals, in PySCF (9 atoms): 1,270 s on 8 vCPUs (Intel Xeon).", "ωB97X-V saddle search and vibrations, and single points in four functionals, in PySCF (9 atoms): 983 s on 32 vCPUs (AMD EPYC).", "CCSD(T) in a triple-zeta basis, and MP2 in that and a quadruple-zeta one, in PySCF, 2 runs (9 atoms): 1,638 to 1,960 s each on 16 vCPUs (AMD EPYC).", "CCSD(T) in a triple-zeta basis, and MP2 in that and a quadruple-zeta one, in PySCF (6 atoms): 486 s on 8 vCPUs (AMD EPYC).", "CCSD(T) in a triple-zeta basis, and MP2 in that and a quadruple-zeta one, in PySCF (3 atoms): 5 s on 4 vCPUs (AMD EPYC)."]}